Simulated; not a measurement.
{"material": "Fm-3m Ag(111) on P3₁21 Se(10-10)", "family": "metals on semiconductors and insulators", "design": {"substrate": "Se", "film": "Ag", "fit": 1}, "method": "One abrupt interface between two stoichiometric slabs in vacuum, at 0 K, with the film strained to the substrate. Indices are on the axes of each space group's standard setting. Each crystal was relaxed beforehand in r²SCAN+rVV10 in VASP. The learned potential PET-MAD ranked its faces and endings, and with D3 chose the arrangement, and but for magnetic metals and some other magnets set the film's thinning and inner displacements and each slab's far face, which DFT holds as they are. r²SCAN+rVV10 in our DFT code (PAW, 480 eV, dipole correction) relaxed up to 6 Å on each side of the interface, and the same atoms of each slab alone, for up to three pairs of endings. The values are those of the pair with the highest work of separation less the cost of its two cuts, which is the potential's less what the bare slabs gain in DFT. Band edges are those of the unstrained bulk crystals in HSE06, plus any spin–orbit shift from r²SCAN in VASP, lined up by the atoms' potentials in each slab's middle, and followed to the interface along any field there.", "check_against_measurements": {"summary": "The barriers were compared with published measurements on 249 pairs, whatever face was measured and with a pair's two barriers related by its measured gap, and were 0.45 eV off for electrons and 0.53 for holes (root mean square), with the largest misses on wide gaps. Their differences between two substrates under one metal beat predicting none, though for electrons only narrowly without the gaps of over 5 eV, but those between two metals on one substrate didn't: they were 0.44 eV off against 0.38, though 70% of those measured at 0.2 eV or more had the right sign. The works were compared with those of 62 pairs, mostly from liquid drops on ceramics or glass and then raised by 28% (the median by which the solid metals' calculated surface energies exceed their liquids' measured surface tensions), and were 0.76 J/m² too high on average, most of all on nitrides, SiC and diamond, and their differences were worse than predicting none (1.04 against 0.54 J/m²). The dipole is unchecked. Where two metals' barriers were calculated to differ by 0.65 eV or more, the measured difference was typically a third of that, so a ranking of metals is the calculation's, and may not hold in real contacts. The 25 electron barriers that were calculated at 0.6 eV or less, with 1.5 eV or more for holes, were 0.5 eV too low on average. About a fifth of the library was added after this comparison: most of its magnets, ordered alloys and semimetals, every crystal of over 24 atoms, and those with Pr, Nd or a noble gas. Eleven electron barriers with those metals, seven of them Cr's, were then 0.77 eV off, or 0.43 without Cr on BN, which was 2.2 eV too low. Three more were stopped unfinished.", "properties": {"electron barrier": {"bar": "missed, with an error in a change of substrate of 0.63 eV, against a bar of 0.40 and 1.31 for predicting no change", "least_change_taken_as_resolved": "0.65 eV"}, "hole barrier": {"bar": "missed, with an error in a change of substrate of 0.80 eV, against a bar of 0.40 and 1.71 for predicting no change", "least_change_taken_as_resolved": "0.8 eV"}}, "failed": {"a barrier's change between two metals on one substrate": "an error of 0.44 eV, against a bar of 0.40 and 0.38 for predicting no change", "work of separation": "an error in a change of 1.04 J/m², against a bar of 0.45 and 0.54 for predicting no change"}}, "warnings": ["Nothing tests whether the two crystals would react, or whether this interface could be grown. Other faces, endings or oxygen contents can give very different values."], "caution": "Some of these results are doubtful; see the notes after them.", "substrate": {"formula": "Se", "space_group": "P3_121", "lattice_lengths_A": [4.312, 4.312, 5.031], "face": "(10-10)", "cells_in_the_ending": 1, "outer_planes_before_relaxing": "Se, Se at 0.9 Å, Se at 1.7 Å", "hse06_gap_eV": 1.57, "r2scan_rvv10_gap_without_spin_orbit_coupling_eV": 1.09, "spin_orbit_coupling_included": true, "bare_ionisation_energy_eV": 5.42, "bare_electron_affinity_eV": 3.85}, "film": {"formula": "Ag", "space_group": "Fm-3m", "lattice_lengths_A": [4.083, 4.083, 4.083], "face": "(111)", "cells_in_the_ending": 1, "outer_planes_before_relaxing": "Ag, Ag at 2.4 Å", "note": "The lattice lengths are the unstrained crystal's, and the bare levels the strained film's.", "bare_work_function_eV": 4.55}, "fit": "6 cells of Ag(111) on 2 of Se(10-10), with [1-21] along [0001], in 43.4 Å² and 66 atoms; the film is strained by +0.6% and −0.4% in the plane and +0.1% along its normal", "values": {"electron_barrier_eV": 0.55, "hole_barrier_eV": 1.03, "work_of_separation_J_per_m2": 0.75, "shortest_distance_across_A": 2.6, "interface_dipole_eV": 0.15}, "standard_errors": {}, "definitions": {"electron_barrier_eV": "The substrate's conduction edge less the Fermi level.", "hole_barrier_eV": "The Fermi level less the substrate's valence edge.", "work_of_separation_J_per_m2": "The energy to part the interface into two relaxed slabs, with the film still strained.", "shortest_distance_across_A": "The shortest distance between an atom of the substrate and one of the film.", "interface_dipole_eV": "How far joining raises the film's levels against the substrate's, from where a common vacuum level puts them."}, "search": ["the learned potential PET-MAD, with D3's dispersion, relaxed 32 placings, and has a work of separation of 0.86 J/m² for this one", "Se ends, before relaxing and in one cell of its face, in Se, Se at 0.9 Å, Se at 1.7 Å"], "other_endings": [], "bonding": "shortest distance across 2.60 Å (Ag–Se, the film's atom first); contacts within 1.17 times their covalent radii and 0.7 Å of both atoms' shortest: Ag–Se 11.5 per nm² at 2.60–2.89 Å", "structure": {"cell_A": [[0.0, 5.031, 0.0], [-8.624, 0.0, 0.0], [0.0, 0.0, 46.08]], "symbols": "Se Se Se Se Se Se Se Se Se Se Se Se Se Se Se Se Se Se Se Se Se Se Se Se Se Se Se Se Se Se Se Se Se Se Se Se Ag Ag Ag Ag Ag Ag Ag Ag Ag Ag Ag Ag Ag Ag Ag Ag Ag Ag Ag Ag Ag Ag Ag Ag Ag Ag Ag Ag Ag Ag", "substrate_atoms": 36, "positions_from_the_learned_potential_A": [[-1.71, 4.93, 6.94], [-3.13, 1.6, 7.71], [-1.69, 3.26, 8.63], [-3.86, 5.02, 10.82], [-0.98, 1.68, 11.66], [-3.82, 3.35, 12.51], [-1.66, 0.0, 14.54], [-3.14, 1.68, 15.39], [-1.66, 3.35, 16.24], [-3.82, 0.0, 18.28], [-0.98, 1.68, 19.13], [-3.82, 3.35, 19.98], [-1.66, 0.0, 22.01], [-3.12, 1.67, 22.88], [-1.66, 3.36, 23.71], [-3.65, 0.12, 25.75], [-0.77, 1.7, 26.8], [-3.63, 3.42, 27.53], [-6.02, 4.93, 6.94], [-7.44, 1.6, 7.71], [-6.0, 3.26, 8.63], [-8.17, 5.02, 10.82], [-5.29, 1.68, 11.66], [-8.13, 3.35, 12.51], [-5.98, 0.0, 14.54], [-7.45, 1.68, 15.39], [-5.98, 3.35, 16.24], [-8.13, 0.0, 18.28], [-5.29, 1.68, 19.13], [-8.13, 3.35, 19.98], [-5.98, 0.0, 22.01], [-7.44, 1.69, 22.85], [-5.99, 3.37, 23.72], [-8.03, 0.15, 25.68], [-5.13, 1.63, 26.7], [-7.74, 3.43, 27.32], [-3.5, 4.87, 39.14], [-3.5, 1.52, 36.79], [-4.93, 0.67, 34.44], [-3.5, 4.85, 32.12], [-3.49, 1.45, 29.79], [-6.37, 4.87, 39.14], [-6.37, 1.52, 36.79], [-7.81, 0.67, 34.44], [-6.36, 4.86, 32.09], [-6.36, 1.49, 29.7], [-4.93, 2.36, 39.14], [-4.93, 4.04, 36.79], [-6.37, 3.19, 34.44], [-4.94, 2.34, 32.09], [-4.97, 4.03, 29.76], [-0.62, 4.87, 39.14], [-0.62, 1.52, 36.79], [-2.06, 0.67, 34.44], [-0.63, 4.87, 32.1], [-0.64, 1.47, 29.68], [-7.81, 2.36, 39.14], [-7.81, 4.04, 36.79], [-0.62, 3.19, 34.44], [-7.81, 2.32, 32.07], [-7.82, 4.04, 29.83], [-2.06, 2.36, 39.14], [-2.06, 4.04, 36.79], [-3.5, 3.19, 34.44], [-2.05, 2.34, 32.09], [-2.05, 4.0, 29.77]], "relaxed_positions_A": [[-1.71, 4.93, 6.94], [-3.13, 1.6, 7.71], [-1.69, 3.26, 8.63], [-3.86, 5.02, 10.82], [-0.98, 1.68, 11.66], [-3.82, 3.35, 12.51], [-1.66, 0.0, 14.54], [-3.14, 1.68, 15.39], [-1.66, 3.35, 16.24], [-3.82, 0.0, 18.28], [-0.98, 1.68, 19.13], [-3.82, 3.35, 19.98], [-1.66, 0.0, 22.01], [-3.14, 1.68, 22.81], [-1.68, 3.35, 23.71], [-3.72, 0.08, 25.72], [-0.91, 1.64, 26.81], [-3.66, 3.36, 27.62], [-6.02, 4.93, 6.94], [-7.44, 1.6, 7.71], [-6.0, 3.26, 8.63], [-8.17, 5.02, 10.82], [-5.29, 1.68, 11.66], [-8.13, 3.35, 12.51], [-5.98, 0.0, 14.54], [-7.45, 1.68, 15.39], [-5.98, 3.35, 16.24], [-8.13, 0.0, 18.28], [-5.29, 1.68, 19.13], [-8.13, 3.35, 19.98], [-5.98, 0.0, 22.01], [-7.43, 1.7, 22.83], [-5.98, 3.37, 23.73], [-8.16, 0.1, 25.66], [-5.17, 1.58, 26.69], [-7.86, 3.37, 27.33], [-3.51, 4.88, 39.16], [-3.51, 1.52, 36.8], [-4.95, 0.67, 34.45], [-3.51, 4.85, 32.11], [-3.51, 1.47, 29.77], [-6.38, 4.88, 39.16], [-6.38, 1.52, 36.8], [-7.82, 0.67, 34.45], [-6.38, 4.85, 32.1], [-6.39, 1.51, 29.7], [-4.95, 2.36, 39.16], [-4.95, 4.04, 36.8], [-6.38, 3.19, 34.45], [-4.95, 2.33, 32.09], [-5.0, 4.06, 29.78], [-0.63, 4.88, 39.16], [-0.63, 1.52, 36.8], [-2.07, 0.67, 34.45], [-0.65, 4.86, 32.11], [-0.64, 1.47, 29.69], [-7.82, 2.36, 39.16], [-7.82, 4.04, 36.8], [-0.64, 3.19, 34.45], [-7.83, 2.32, 32.08], [-7.84, 4.05, 29.83], [-2.07, 2.36, 39.16], [-2.07, 4.04, 36.8], [-3.51, 3.19, 34.45], [-2.06, 2.33, 32.09], [-2.06, 4.02, 29.8]], "largest_force_eV_per_A": 0.033}, "notes_on_the_results": {"known_limit": "Against measurements of liquid metals on crystals with a gap, this method's works of separation did worse than predicting no change. They are those of ideal, clean faces, and can be many times the measured ones, above all on diamond, SiC and nitrides. "}, "run_times": ["structure search with the learned potential PET-MAD and D3 (66 atoms): 86 s on 16 vCPUs (AMD EPYC).", "r²SCAN+rVV10 potentials and edges of a bulk crystal in our DFT code (3 atoms): 14 s on 16 vCPUs (Intel Xeon).", "HSE06 band edges of a bulk crystal in our DFT code (3 atoms): 12 s on 16 vCPUs (AMD EPYC).", "r²SCAN+rVV10 relaxation of a slab in our DFT code, 3 runs (30 to 66 atoms): 41 to 349 s each on 16 vCPUs (AMD EPYC, Intel Xeon).", "r²SCAN+rVV10 single point of a slab in our DFT code, 3 runs (30 to 66 atoms): 45 to 119 s each on 16 vCPUs (AMD EPYC, Intel Xeon)."]}